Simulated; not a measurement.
{"formula": "SrSO4", "space_group": "P2_1/c", "property": "elastic stiffness", "method": {"name": "r²SCAN, from the stresses under strains of about 1% with the atoms relaxed, at 0 K", "program": "dft", "known_error": "In our tests of r²SCAN on semiconductors and insulators without moments, the bulk modulus was typically 6% from the measured one (167 crystals), and the shear modulus 4%, mostly too high (57)."}, "notes": ["The constants are the independent ones, in Voigt's notation, with x along a and y in the plane of a and b.", "The first three moduli are a polycrystal's, as Hill's means of Reuss's and Voigt's bounds, and they give the sound speeds and the Debye temperature. The hydrostatic bulk modulus is a single crystal's, in the limit of zero pressure. The minimum conductivity is Cahill's estimate of what vibrations alone would carry in the same solid fully disordered, at high temperature, and isn't the crystal's.", "An elastically stable crystal can still have unstable vibrations.", "The remaining notes are on the crystal's structure and ground state.", "The gap in r²SCAN is typically 20 to 30% too narrow, by our tests."], "structure": {"cell": {"a": 6.6, "b": 7.17, "c": 8.452, "beta": 127.11}, "sites": [["Sr", "4e", 0.179, 0.1614, 0.2797], ["S", "4e", 0.3062, 0.6658, 0.1943], ["O", "4e", 0.1272, 0.6732, 0.6246], ["O", "4e", 0.2059, 0.5151, 0.2484], ["O", "4e", 0.3179, 0.6107, 0.0311], ["O", "4e", 0.4338, 0.2168, 0.1355]], "relaxed_in": "r²SCAN", "starting_structure": "a guess, made by putting other elements into another crystal's structure, and relaxing or resizing it with learned potentials"}, "values": {"bulk_modulus_GPa": 66.6, "shear_modulus_GPa": 33.6, "young_modulus_GPa": 86.3, "poisson_ratio": 0.28, "elastically_stable": true, "elastic_constants_GPa": {"C11": 146, "C12": 37.9, "C13": 36.9, "C22": 129, "C23": 37.2, "C33": 113, "C44": 28.9, "C55": 25.2, "C66": 30.4, "C15": -1.2, "C25": -7.9, "C35": -10.7, "C46": -6.2}, "density_g_per_cm3": 3.82, "hydrostatic_bulk_modulus_GPa": 65.2, "bulk_modulus_bounds_GPa": [65.2, 68.0], "shear_modulus_bounds_GPa": [31.9, 35.3], "universal_anisotropy_index": 0.59, "bulk_over_shear_modulus": 1.98, "young_moduli_along_x_y_z_GPa": [128, 111, 94.4], "linear_compressibilities_along_x_y_z_per_TPa": [3.97, 5.05, 6.31], "longitudinal_sound_speed_km_per_s": 5.4, "transverse_sound_speed_km_per_s": 2.96, "mean_sound_speed_km_per_s": 3.3, "debye_temperature_K": 415, "minimum_lattice_thermal_conductivity_W_per_m_K": 1.1}, "measured": ["Measured on SrSO4 (celestite, Pnma): Poisson's ratio 0.38 (isotropic polycrystalline average).", "Measured on SrSO4 (celestite, Pnma): Poisson's ratio 0.38.", "Measured on SrSO4 (Pnma): bulk modulus 82 GPa.", "Measured on SrSO4 (celestite, Pnma): bulk modulus 82.5 GPa (isotropic polycrystal average).", "Measured on SrSO4 (Pnma): density 3.96 g/cm³ (288 to 298 K).", "Measured on SrSO4 (celestite, Pnma): density 3.9 g/cm³ (specific gravity of mineral).", "Measured on SrSO4 (celestite, Pnma): longitudinal speed of sound 5.02 km/s (isotropic polycrystal average).", "Measured on SrSO4 (celestite, Pnma): longitudinal speed of sound 5280 m/s.", "Measured on SrSO4 (celestite, Pnma): longitudinal speed of sound 5.28 km/s (isotropic polycrystalline average).", "Measured on SrSO4 (celestite, Pnma): shear modulus 21.5 GPa (single crystal, 298 K, isotropic aggregate value).", "Measured on SrSO4 (celestite, Pnma): shear modulus 21.4 GPa.", "Measured on SrSO4 (celestite, Pnma): transverse speed of sound 2.33 km/s (isotropic polycrystalline average).", "Measured on SrSO4 (celestite, Pnma): transverse speed of sound 2.33 km/s (isotropic polycrystal average)."], "ground_state": {"method": "r²SCAN", "program": "dft", "energy_above_hull_meV_per_atom": 0, "magnetic_order": "none"}, "run_times": {"this_property": ["r²SCAN relaxation in a fixed cell for the elastic constants, 9 runs (24 atoms, 60 k-points): from 9 s (2 steps) to 35 s (4 steps) on 16 vCPUs, summing to 3.2 min."]}}